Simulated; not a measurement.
{"subject": "Diffusion of the Cu vacancy along the metastable form of the Σ5 (310)[001] symmetric tilt boundary of CuAl2 (θ phase)", "series": ["Vacancies, alone or with a guest, diffusing along the metastable form of the Σ5 (310)[001] symmetric tilt boundary of CuAl2 (θ phase), in which the moving element changes", "Diffusion of the Cu vacancy along grain boundaries of CuAl2 (θ phase), in which the boundary changes"], "method": "Plane-wave PAW r²SCAN, at a cutoff of 450 eV, with no spin–orbit coupling, zero-point energy, tunnelling or entropy. The periodic cell has 168 sites and one defect, 9.6 Å from its images. Its size is fixed, as are the atoms at its second boundary, 13.4 Å away. The perfect crystal's cell has 96 sites, and meshes that are about as dense. A learned potential proposed the defect's forms and the hops between them, some of several atoms at once, within about 4.5 Å of the boundary. An optimiser of ours then relaxed on r²SCAN's forces the forms that might be lowest, and the forms and saddles of the lowest routes, aiming at 0.03 eV/Å, on 4 k-points and with a Gaussian smearing of 0.25 eV. Those runs had no spin. For some lesser hop it found only a path that stays under the route's top, and no saddle. Hops in which atoms pass from site to site in a ring round the cell, or that take an antisite about half its width from the rest of the defect, were left out. Each relaxed hop was traced from end to end, in steps that move no atom by more than about 1 Å, so a short one may have no points but its ends and its top. No frequencies were calculated. Each energy is a single point on 23 k-points, with a search for lower electronic states, extrapolated from a smearing of 0.15 eV. There the program solves a few k-points and interpolates to the rest, and the search's trials take a coarser mesh. The other methods are such single points on r²SCAN's deciding structures, on 23 k-points, scaled to their own volume of CuAl2: PBEsol (360 eV, lengths × 1.0011) and RPBE (360 eV, lengths × 1.0199). Lengths, charges and moments are r²SCAN's. A route is a chain of hops that carries the defect on without end, at least partly along the named direction, and its migration barrier is its highest point over that defect's lowest form. Either element could hop into the vacancy, making antisites near it (up to three in the search's starts), so the defect is any such group that lacks one Cu atom, and it travels whole. Routes that need a second vacancy are left out. The clean boundary has the crystal's composition, and a strongly bound defect may mean that a real one doesn't. Each migration barrier counts from the lowest state in its own cell, so where the boundary binds the mover it can have a higher one than the crystal and still carry more.", "known_errors": "In random cases without a gap, a second search, twice as hard and on another potential, changed the easiest direction's value by 0.03 eV on average (2% of the mean value), and by over 0.1 eV in 4 of 32, and the other direction's by 0.02 eV on average (1% of the mean value), and by over 0.1 eV in 3 of 32. In tests, mostly of metals' grain boundaries, a new search in a cell of about twice the area changed the easiest direction's value by 0.15 eV on average (8% of the mean value), and by over 0.1 eV in 7 of 12, and the other direction's by 0.13 eV on average (6% of the mean value), and by over 0.1 eV in 3 of 11. One ordered boundary or interface at 0 K isn't a real one, which is more disordered and has many routes. ", "lab_check": "Too few measurements could be compared to pass or fail our migration barriers in conducting compounds. The mean error of r²SCAN was 1.56 eV for 3 loosely measured activation energies of guests in films of TiN (205% of their size, with all of ours too high). Such measurements disagree widely, and a film may have open gaps between its grains.", "clean_boundary": {"method": "r²SCAN", "crystal": "θ phase", "sigma": 5, "disorientation_deg": 36.87, "energy_J_m2": 0.562, "excess_volume_A": 0.13, "work_of_separation_J_m2": 2.14, "roomiest_hole_radius_A": 2.15, "roomiest_hole_radius_in_the_bulk_A": 1.85, "repeat_in_coincidence_cells": 1, "found_by": "A search of 3,098 trials on interatomic potentials, ranked by the learned PET-MAD, varied the grains' slide, the boundary's number of atoms and its repeat, at the crystal's composition. r²SCAN relaxed the lowest candidates, and this is the lowest of those that ended soundly, or the simplest that ties with it. "}, "doubts": ["Some of these results are doubtful; see the notes after them."], "in_the_perfect_crystal": [{"defect": "the Cu vacancy", "searched": {"PET-MAD": {"starts": 156, "forms": 106, "paths": 34}, "r²SCAN": {"forms": 8, "paths": 1}}, "forms": [{"form": "A", "emptiest_Cu_site_before_it_was_emptied": {"neighbours_A": {"Cu": [2.4, 2.4], "Al": [2.56, 2.56, 2.56, 2.56, 2.56, 2.56, 2.56, 2.56]}, "next_atom_beyond_those_A": 4.24, "Voronoi_volume_A3": 12.1}, "nearest_atom_to_that_site_now_A": 2.33, "over_the_lowest_form_eV": {"r²SCAN": 0.0}}, {"form": "B", "antisites": ["Al on Cu, 2.6 Å from the empty site"], "element_of_the_empty_site": "Al", "emptiest_Al_site_before_it_was_emptied": {"neighbours_A": {"Cu": [2.56, 2.56, 2.56, 2.56], "Al": [2.7, 2.85, 2.85, 3.07, 3.07, 3.07, 3.07, 3.19, 3.19, 3.19, 3.19]}, "next_atom_beyond_those_A": 4.24, "Voronoi_volume_A3": 15.6}, "nearest_atom_to_that_site_now_A": 2.33, "over_the_lowest_form_eV": {"r²SCAN": 0.74}}, {"form": "C", "antisites": ["Al on Cu, 4.2 Å from the empty site"], "element_of_the_empty_site": "Al", "emptiest_Al_site_before_it_was_emptied": {"neighbours_A": {"Cu": [2.56, 2.56, 2.56, 2.56], "Al": [2.7, 2.85, 2.85, 3.07, 3.07, 3.07, 3.07, 3.19, 3.19, 3.19, 3.19]}, "next_atom_beyond_those_A": 4.24, "Voronoi_volume_A3": 15.6}, "nearest_atom_to_that_site_now_A": 2.5, "over_the_lowest_form_eV": {"r²SCAN": 1.03}}, {"form": "D", "antisites": ["Al on Cu, 2.6 Å from the empty site", "Al on Cu, 2.6 Å from the empty site", "Cu on Al, 2.9 Å from the empty site"], "element_of_the_empty_site": "Al", "emptiest_Al_site_before_it_was_emptied": {"neighbours_A": {"Cu": [2.56, 2.56, 2.56, 2.56], "Al": [2.7, 2.85, 2.85, 3.07, 3.07, 3.07, 3.07, 3.19, 3.19, 3.19, 3.19]}, "next_atom_beyond_those_A": 4.24, "Voronoi_volume_A3": 15.6}, "nearest_atom_to_that_site_now_A": 2.0, "over_the_lowest_form_eV": {"r²SCAN": 1.03}}, {"form": "E", "antisites": ["Al on Cu, 4.2 Å from the empty site", "Cu on Al, 2.6 Å from the empty site"], "element_of_the_empty_site": "Cu", "emptiest_Cu_site_before_it_was_emptied": {"neighbours_A": {"Cu": [2.4, 2.4], "Al": [2.56, 2.56, 2.56, 2.56, 2.56, 2.56, 2.56, 2.56]}, "next_atom_beyond_those_A": 4.24, "Voronoi_volume_A3": 12.1}, "nearest_atom_to_that_site_now_A": 2.33, "over_the_lowest_form_eV": {"r²SCAN": 1.11}}, {"form": "F", "antisites": ["Al on Cu, 4.2 Å from the empty site", "Cu on Al, 4.2 Å from the empty site"], "element_of_the_empty_site": "Cu", "emptiest_Cu_site_before_it_was_emptied": {"neighbours_A": {"Cu": [2.4, 2.4], "Al": [2.56, 2.56, 2.56, 2.56, 2.56, 2.56, 2.56, 2.56]}, "next_atom_beyond_those_A": 4.24, "Voronoi_volume_A3": 12.1}, "nearest_atom_to_that_site_now_A": 2.33, "over_the_lowest_form_eV": {"r²SCAN": 1.13}}], "main_hops": [{"hop": 1, "between_forms": ["A", "A"], "atoms_that_move_A": [["Cu", 2.26]], "Cu_at_the_top": {"neighbours_A": {"Al": [2.42, 2.42, 2.42, 2.42]}, "next_atom_beyond_those_A": 3.14, "Voronoi_volume_A3": 15.7, "Bader_charge_e": -1.63}, "top_over_its_two_ends_eV": {"r²SCAN": [0.84, 0.84]}, "top_over_the_lowest_form_eV": {"r²SCAN": 0.84}}], "lowest_route_in_any_direction": {"hops_in_a_repeat": 2, "repeat_A": 4.8, "highest_hop": 1, "migration_barrier_eV": {"r²SCAN": 0.84, "PBEsol": 0.78, "RPBE": 0.66}}}], "at_the_boundary": [{"defect": "the Cu vacancy", "searched": {"PET-MAD": {"starts": 792, "forms": 316, "paths": 698}, "r²SCAN": {"forms": 21, "paths": 13, "further_tops_looked_at": 14}}, "forms": [{"form": "A", "emptiest_Cu_site_before_it_was_emptied": {"height_A": 1.33, "neighbours_A": {"Cu": [2.36, 2.44], "Al": [2.38, 2.51, 2.53, 2.53, 2.53, 2.6, 2.63, 2.84]}, "next_atom_beyond_those_A": 3.71, "Voronoi_volume_A3": 12.3}, "nearest_atom_to_that_site_now_A": 2.14, "over_the_lowest_form_eV": {"r²SCAN": 0.0}}, {"form": "B", "antisites": ["Al on Cu, 2.4 Å from the empty site"], "element_of_the_empty_site": "Al", "emptiest_Al_site_before_it_was_emptied": {"height_A": 0.1, "neighbours_A": {"Cu": [2.38, 2.38, 2.42, 2.42], "Al": [2.69, 2.74, 2.74, 2.76, 2.76, 2.77, 2.81, 3.05]}, "next_atom_beyond_those_A": 3.67, "Voronoi_volume_A3": 13.1}, "nearest_atom_to_that_site_now_A": 2.25, "over_the_lowest_form_eV": {"r²SCAN": 0.03}}, {"form": "C", "antisites": ["Al on Cu, 2.4 Å from the empty site"], "element_of_the_empty_site": "Al", "emptiest_Al_site_before_it_was_emptied": {"height_A": 0.1, "neighbours_A": {"Cu": [2.38, 2.38, 2.42, 2.42], "Al": [2.69, 2.74, 2.74, 2.76, 2.76, 2.77, 2.81, 3.05]}, "next_atom_beyond_those_A": 3.67, "Voronoi_volume_A3": 13.1}, "nearest_atom_to_that_site_now_A": 2.11, "over_the_lowest_form_eV": {"r²SCAN": 0.06}}, {"form": "D", "antisites": ["Al on Cu, 2.4 Å from the empty site"], "element_of_the_empty_site": "Al", "emptiest_Al_site_before_it_was_emptied": {"height_A": 0.1, "neighbours_A": {"Cu": [2.38, 2.38, 2.42, 2.42], "Al": [2.69, 2.74, 2.74, 2.76, 2.76, 2.77, 2.81, 3.05]}, "next_atom_beyond_those_A": 3.67, "Voronoi_volume_A3": 13.1}, "nearest_atom_to_that_site_now_A": 2.13, "over_the_lowest_form_eV": {"r²SCAN": 0.06}}, {"form": "E", "antisites": ["Al on Cu, 2.6 Å from the empty site", "Al on Cu, 2.6 Å from the empty site"], "atoms_between_sites": ["Cu"], "element_of_the_empty_site": "Al", "emptiest_Al_site_before_it_was_emptied": {"height_A": 1.25, "neighbours_A": {"Al": [2.58, 2.68, 2.76, 2.76, 2.97, 2.97, 2.99, 2.99, 3.08, 3.15], "Cu": [2.63, 2.63, 2.63, 2.63]}, "next_atom_beyond_those_A": 3.98, "Voronoi_volume_A3": 14.7}, "nearest_atom_to_that_site_now_A": 2.38, "host_atoms_well_off_their_sites": 1, "over_the_lowest_form_eV": {"r²SCAN": 0.06}}, {"form": "F", "antisites": ["Al on Cu, 2.4 Å from the empty site", "Al on Cu, 4.1 Å from the empty site"], "atoms_between_sites": ["Cu"], "element_of_the_empty_site": "Al", "emptiest_Al_site_before_it_was_emptied": {"height_A": 0.1, "neighbours_A": {"Cu": [2.38, 2.38, 2.42, 2.42], "Al": [2.69, 2.74, 2.74, 2.76, 2.76, 2.77, 2.81, 3.05]}, "next_atom_beyond_those_A": 3.67, "Voronoi_volume_A3": 13.1}, "nearest_atom_to_that_site_now_A": 2.21, "over_the_lowest_form_eV": {"r²SCAN": 0.12}}, {"form": "G", "emptiest_Cu_site_before_it_was_emptied": {"height_A": 0.79, "neighbours_A": {"Cu": [2.35, 2.45], "Al": [2.42, 2.5, 2.56, 2.6, 2.63, 2.65, 2.73, 2.79]}, "next_atom_beyond_those_A": 3.93, "Voronoi_volume_A3": 13.3}, "nearest_atom_to_that_site_now_A": 2.19, "over_the_lowest_form_eV": {"r²SCAN": 0.22}}, {"form": "H", "antisites": ["Al on Cu, 4.1 Å from the empty site", "Cu on Al, 2.4 Å from the empty site"], "element_of_the_empty_site": "Cu", "emptiest_Cu_site_before_it_was_emptied": {"height_A": 1.33, "neighbours_A": {"Cu": [2.36, 2.44], "Al": [2.38, 2.51, 2.53, 2.53, 2.53, 2.6, 2.63, 2.84]}, "next_atom_beyond_those_A": 3.71, "Voronoi_volume_A3": 12.3}, "nearest_atom_to_that_site_now_A": 2.23, "over_the_lowest_form_eV": {"r²SCAN": 0.25}}, {"form": "I", "emptiest_Cu_site_before_it_was_emptied": {"height_A": 2.97, "neighbours_A": {"Cu": [2.4, 2.4], "Al": [2.52, 2.52, 2.53, 2.54, 2.59, 2.6, 2.61, 2.68]}, "next_atom_beyond_those_A": 3.98, "Voronoi_volume_A3": 12.3}, "nearest_atom_to_that_site_now_A": 2.21, "host_atoms_well_off_their_sites": 2, "over_the_lowest_form_eV": {"r²SCAN": 0.75}}, {"form": "J", "emptiest_Cu_site_before_it_was_emptied": {"height_A": 2.97, "neighbours_A": {"Cu": [2.4, 2.4], "Al": [2.52, 2.52, 2.53, 2.54, 2.59, 2.6, 2.61, 2.68]}, "next_atom_beyond_those_A": 3.98, "Voronoi_volume_A3": 12.3}, "nearest_atom_to_that_site_now_A": 2.29, "host_atoms_well_off_their_sites": 2, "over_the_lowest_form_eV": {"r²SCAN": 0.86}}, {"form": "K", "emptiest_Cu_site_before_it_was_emptied": {"height_A": 2.97, "neighbours_A": {"Cu": [2.4, 2.4], "Al": [2.52, 2.52, 2.53, 2.54, 2.59, 2.6, 2.61, 2.68]}, "next_atom_beyond_those_A": 3.98, "Voronoi_volume_A3": 12.3}, "nearest_atom_to_that_site_now_A": 2.21, "host_atoms_well_off_their_sites": 2, "over_the_lowest_form_eV": {"r²SCAN": 0.98}}, {"form": "L", "emptiest_Cu_site_before_it_was_emptied": {"height_A": 1.33, "neighbours_A": {"Cu": [2.36, 2.44], "Al": [2.38, 2.51, 2.53, 2.53, 2.53, 2.6, 2.63, 2.84]}, "next_atom_beyond_those_A": 3.71, "Voronoi_volume_A3": 12.3}, "nearest_atom_to_that_site_now_A": 2.13, "host_atoms_well_off_their_sites": 2, "over_the_lowest_form_eV": {"r²SCAN": 0.99}}, {"form": "M", "emptiest_Cu_site_before_it_was_emptied": {"height_A": 1.33, "neighbours_A": {"Cu": [2.36, 2.44], "Al": [2.38, 2.51, 2.53, 2.53, 2.53, 2.6, 2.63, 2.84]}, "next_atom_beyond_those_A": 3.71, "Voronoi_volume_A3": 12.3}, "nearest_atom_to_that_site_now_A": 2.18, "host_atoms_well_off_their_sites": 2, "over_the_lowest_form_eV": {"r²SCAN": 1.07}}], "main_hops": [{"hop": 1, "between_forms": ["G", "G"], "atoms_that_move_A": [["Cu", 2.42], ["Cu", 2.22]], "Cu_at_the_top": {"height_A": 0.29, "neighbours_A": {"Al": [2.3, 2.31, 2.39, 2.44, 2.72, 2.73]}, "next_atom_beyond_those_A": 3.18, "Voronoi_volume_A3": 15.2}, "top_over_its_two_ends_eV": {"r²SCAN": [0.48, 0.48]}, "top_over_the_lowest_form_eV": {"r²SCAN": 0.7}}, {"hop": 2, "between_forms": ["M", "L"], "atoms_that_move_A": [["Cu", 2.13]], "Cu_at_the_top": {"height_A": 0.9, "neighbours_A": {"Al": [2.55, 2.57, 2.59, 2.6, 2.73, 2.76, 2.82, 3.08, 3.18], "Cu": [2.89]}, "next_atom_beyond_those_A": 3.43, "Voronoi_volume_A3": 16.2}, "top_over_its_two_ends_eV": {"r²SCAN": [0.37, 0.45]}, "top_over_the_lowest_form_eV": {"r²SCAN": 1.44}}, {"hop": 3, "between_forms": ["K", "L"], "atoms_that_move_A": [["Cu", 2.05], ["Cu", 0.9]], "Cu_at_the_top": {"height_A": 0.91, "neighbours_A": {"Al": [2.55, 2.57, 2.6, 2.6, 2.73, 2.76, 2.83, 3.08, 3.17], "Cu": [2.88]}, "next_atom_beyond_those_A": 3.43, "Voronoi_volume_A3": 16.2}, "top_over_its_two_ends_eV": {"r²SCAN": [0.46, 0.45]}, "top_over_the_lowest_form_eV": {"r²SCAN": 1.44}}, {"hop": 4, "between_forms": ["J", "G"], "atoms_that_move_A": [["Cu", 2.53], ["Cu", 2.34], ["Cu", 2.32], ["Al", 1.43]], "Cu_at_the_top": {"height_A": 0.87, "neighbours_A": {"Al": [2.37, 2.45, 2.47, 2.51, 2.61, 2.66, 2.67, 2.73], "Cu": [2.38]}, "next_atom_beyond_those_A": 3.94, "Voronoi_volume_A3": 13.4}, "top_over_its_two_ends_eV": {"r²SCAN": [0.66, 1.3]}, "top_over_the_lowest_form_eV": {"r²SCAN": 1.52}}, {"hop": 5, "between_forms": ["K", "I"], "atoms_that_move_A": [["Cu", 2.23]], "Cu_at_the_top": {"height_A": 3.15, "neighbours_A": {"Al": [2.43, 2.45, 2.45, 2.47]}, "next_atom_beyond_those_A": 2.92, "Voronoi_volume_A3": 16.2}, "top_over_its_two_ends_eV": {"r²SCAN": [0.55, 0.78]}, "top_over_the_lowest_form_eV": {"r²SCAN": 1.53}}], "lowest_route_along_[001]": {"hops_in_a_repeat": 1, "repeat_A": {"[001]": 4.8, "[1-30]": 0.0}, "highest_hop": 1, "migration_barrier_eV": {"r²SCAN": 0.7, "PBEsol": 0.41, "RPBE": 0.49}}, "lowest_route_along_[1-30]": {"hops_in_a_repeat": 13, "repeat_A": {"[001]": 2.4, "[1-30]": 9.49}, "highest_hop": 5, "migration_barrier_eV": {"r²SCAN": 1.53, "PBEsol": 1.49, "RPBE": 1.28}}}], "result": {"in the perfect crystal": {"migration_barrier_eV": {"r²SCAN": 0.84, "PBEsol": 0.78, "RPBE": 0.66}}, "along [001]": {"migration_barrier_eV": {"r²SCAN": 0.7, "PBEsol": 0.41, "RPBE": 0.49}}, "along [1-30]": {"migration_barrier_eV": {"r²SCAN": 1.53, "PBEsol": 1.49, "RPBE": 1.28}}, "segregation_energy_eV_negative_if_bound": {"r²SCAN": -0.38, "PBEsol": -0.35, "RPBE": -0.36}, "easiest_top_over_the_lowest_state_in_the_perfect_crystal_eV": {"r²SCAN": 0.33, "PBEsol": 0.05, "RPBE": 0.13}, "easiest_direction_less_the_perfect_crystal_eV": {"r²SCAN": -0.14, "PBEsol": -0.37, "RPBE": -0.17}, "agreement": "The methods agree on the sign. In r²SCAN, PBEsol and RPBE the migration barrier is lower along the boundary. They span 0.23 eV, or 62% of the largest.", "with_the_segregation_energy_counted": {"about": "That difference plus the segregation energy is the change in the activation energy of the flux that this defect carries, while it's dilute and in equilibrium with the perfect crystal. A strongly bound one soon fills its sites, and then gains less. Another defect may carry more.", "easiest_direction_less_the_perfect_crystal_eV": {"r²SCAN": -0.51, "PBEsol": -0.73, "RPBE": -0.53}, "agreement": "The methods agree on the sign. In r²SCAN, PBEsol and RPBE that flux has a lower activation energy along the boundary. They span 0.22 eV, or 30% of the largest."}, "log10_rates": {"about": "The common logarithm of (kT/h) exp(−E/kT), per second, with that migration barrier as E. The prefactor is assumed, and entropies and correlation are left out, so it may be off by a few powers of ten. It's for a defect that is already there.", "at_100_C": {"easiest direction": {"r²SCAN": 3.4, "PBEsol": 7.4, "RPBE": 6.3, "spread": 4.0}, "perfect crystal": {"r²SCAN": 1.5, "PBEsol": 2.4, "RPBE": 4.0, "spread": 2.5}}, "at_400_C": {"easiest direction": {"r²SCAN": 7.9, "PBEsol": 10.1, "RPBE": 9.5, "spread": 2.2}, "perfect crystal": {"r²SCAN": 6.9, "PBEsol": 7.3, "RPBE": 8.2, "spread": 1.3}}}}, "structures": {"of": "the Cu vacancy, at the boundary, relaxed in r²SCAN", "cell_A": [[9.5995, 0.0, 0.0], [-2.3999, 9.4891, 0.0], [0.0, 0.0, 26.8257]], "boundary_at_z_A": 13.41, "symbols": "Al Al Al Al Al Al Al Al Al Al Al Al Al Al Al Al Cu Cu Cu Cu Cu Cu Cu Cu Al Al Al Al Al Al Al Al Al Al Al Al Al Al Al Al Al Al Al Al Al Al Al Al Al Al Al Al Al Al Al Al Al Al Al Al Al Al Al Al Al Al Al Al Al Al Al Al Al Al Al Al Al Al Al Al Al Al Al Al Al Al Al Al Al Al Al Al Al Al Al Al Al Al Al Al Al Al Al Al Al Al Al Al Al Al Al Al Al Al Al Al Al Al Al Al Cu Cu Cu Cu Cu Cu Cu Cu Cu Cu Cu Cu Cu Cu Cu Cu Cu Cu Cu Cu Cu Cu Cu Cu Cu Cu Cu Cu Cu Cu Cu Cu Cu Cu Cu Cu Cu Cu Cu Cu Cu Cu Cu Cu Cu Cu Cu", "lowest_form_A": [[3.6, 2.92, 0.1], [3.6, 8.61, 0.6], [1.2, 2.2, 1.25], [6.0, 6.79, 1.36], [3.6, 0.44, 1.42], [6.0, 6.83, 25.49], [1.2, 3.56, 25.77], [3.6, 5.93, 26.42], [8.4, 2.92, 0.1], [8.4, 8.61, 0.6], [6.0, 2.2, 1.25], [10.8, 6.79, 1.36], [8.4, 0.44, 1.42], [10.8, 6.83, 25.49], [6.0, 3.56, 25.77], [8.4, 5.93, 26.42], [2.38, 4.55, 1.33], [4.82, 4.55, 1.33], [4.82, 1.04, 26.03], [2.38, 1.04, 26.03], [7.18, 4.55, 1.33], [9.62, 4.55, 1.33], [9.62, 1.04, 26.03], [7.18, 1.04, 26.03], [3.59, 2.86, 2.88], [3.6, 6.09, 2.9], [1.19, 0.98, 3.53], [1.19, 4.26, 3.56], [5.99, 6.72, 4.64], [3.59, 0.32, 4.72], [3.59, 8.03, 5.29], [3.58, 4.84, 5.31], [1.18, 0.94, 6.57], [1.18, 4.17, 6.68], [5.97, 8.64, 7.15], [3.58, 2.36, 7.29], [3.57, 7.98, 8.49], [3.55, 4.77, 8.51], [1.17, 2.97, 9.09], [5.96, 6.11, 9.15], [5.97, 8.54, 10.36], [3.55, 2.2, 10.5], [3.61, 6.78, 10.86], [1.15, 0.42, 10.98], [1.16, 2.75, 12.15], [5.93, 5.85, 12.42], [3.55, 3.58, 13.09], [3.43, 6.4, 13.58], [3.6, 0.86, 14.05], [5.93, 7.26, 14.67], [1.23, 2.77, 14.84], [3.59, 9.02, 14.83], [3.61, 6.58, 16.29], [3.58, 3.4, 16.25], [6.0, 8.5, 16.92], [6.0, 5.21, 16.96], [1.2, 2.78, 18.02], [3.6, 9.15, 18.11], [3.6, 1.47, 18.68], [3.62, 4.64, 18.68], [6.01, 8.56, 19.95], [6.02, 5.31, 20.07], [1.21, 0.85, 20.54], [3.61, 7.13, 20.68], [3.61, 1.51, 21.88], [3.62, 4.72, 21.9], [6.0, 6.54, 22.46], [1.21, 3.38, 22.56], [1.2, 0.95, 23.76], [3.6, 7.29, 23.86], [3.6, 2.71, 24.24], [6.0, 9.15, 24.34], [8.39, 2.86, 2.88], [8.4, 6.09, 2.9], [5.99, 0.97, 3.53], [5.99, 4.26, 3.55], [10.78, 6.72, 4.64], [8.39, 0.32, 4.72], [8.39, 8.03, 5.29], [8.38, 4.84, 5.31], [5.97, 0.93, 6.57], [5.98, 4.18, 6.66], [10.77, 8.65, 7.15], [8.37, 2.35, 7.29], [8.38, 8.0, 8.48], [8.37, 4.77, 8.49], [5.96, 2.95, 9.05], [10.76, 6.12, 9.17], [10.75, 8.55, 10.37], [8.36, 2.21, 10.48], [8.3, 6.79, 10.84], [5.98, 0.3, 10.96], [5.92, 2.64, 12.07], [10.7, 6.09, 12.24], [8.33, 3.57, 13.03], [8.36, 6.57, 13.51], [8.38, 0.87, 14.0], [10.74, 7.27, 14.66], [5.99, 2.7, 14.77], [8.38, 9.04, 14.84], [8.41, 6.6, 16.28], [8.43, 3.41, 16.27], [10.8, 8.52, 16.93], [10.83, 5.23, 16.87], [6.0, 2.76, 18.04], [8.4, 9.16, 18.12], [8.41, 1.46, 18.68], [8.42, 4.64, 18.68], [10.81, 8.56, 19.94], [10.81, 5.31, 20.05], [6.01, 0.85, 20.53], [8.41, 7.14, 20.68], [8.41, 1.51, 21.88], [8.41, 4.72, 21.9], [10.8, 6.54, 22.45], [6.01, 3.38, 22.56], [6.0, 0.95, 23.76], [8.41, 7.29, 23.86], [8.4, 2.71, 24.24], [10.8, 9.15, 24.34], [4.8, 8.32, 2.98], [2.4, 8.31, 2.98], [4.78, 2.59, 5.07], [2.38, 2.59, 5.07], [4.77, 6.4, 6.9], [2.37, 6.41, 6.91], [2.37, 0.72, 8.8], [4.76, 0.7, 8.8], [2.37, 4.5, 10.81], [4.75, 4.45, 10.74], [2.34, 8.41, 12.65], [4.77, 8.32, 12.64], [4.78, 4.92, 14.76], [2.4, 1.18, 16.38], [4.81, 1.16, 16.39], [2.41, 6.88, 18.44], [4.81, 6.9, 18.48], [2.41, 3.09, 20.29], [4.81, 3.08, 20.31], [4.8, 8.79, 22.18], [2.41, 8.79, 22.17], [4.8, 5.03, 24.17], [2.41, 5.03, 24.16], [9.6, 8.32, 2.98], [7.2, 8.31, 2.98], [9.58, 2.6, 5.07], [7.18, 2.59, 5.07], [9.58, 6.41, 6.91], [7.17, 6.41, 6.91], [7.17, 0.7, 8.79], [9.56, 0.72, 8.8], [7.16, 4.45, 10.76], [9.54, 4.48, 10.75], [7.13, 8.45, 12.63], [9.57, 8.51, 12.63], [9.7, 4.96, 14.68], [7.17, 4.94, 14.75], [7.2, 1.17, 16.37], [9.59, 1.16, 16.37], [7.21, 6.89, 18.46], [9.61, 6.89, 18.46], [7.21, 3.09, 20.3], [9.61, 3.09, 20.3], [9.6, 8.79, 22.17], [7.21, 8.79, 22.18], [9.6, 5.03, 24.16], [7.21, 5.03, 24.16]], "top_of_the_easiest_route_A": [[3.6, 2.92, 0.1], [3.6, 8.61, 0.6], [1.2, 2.2, 1.25], [6.0, 6.79, 1.36], [3.6, 0.44, 1.42], [6.0, 6.83, 25.49], [1.2, 3.56, 25.77], [3.6, 5.93, 26.42], [8.4, 2.92, 0.1], [8.4, 8.61, 0.6], [6.0, 2.2, 1.25], [10.8, 6.79, 1.36], [8.4, 0.44, 1.42], [10.8, 6.83, 25.49], [6.0, 3.56, 25.77], [8.4, 5.93, 26.42], [2.38, 4.55, 1.33], [4.82, 4.55, 1.33], [4.82, 1.04, 26.03], [2.38, 1.04, 26.03], [7.18, 4.55, 1.33], [9.62, 4.55, 1.33], [9.62, 1.04, 26.03], [7.18, 1.04, 26.03], [3.59, 2.82, 2.87], [3.6, 6.03, 2.92], [1.19, 0.88, 3.48], [1.19, 4.14, 3.56], [5.99, 6.59, 4.65], [3.59, 0.18, 4.72], [3.59, 7.81, 5.29], [3.58, 4.66, 5.29], [1.17, 0.71, 6.57], [1.18, 3.9, 6.71], [5.98, 8.35, 7.09], [3.57, 2.03, 7.27], [3.57, 7.64, 8.53], [3.58, 4.41, 8.49], [1.17, 2.51, 9.09], [5.97, 5.69, 9.23], [5.93, 8.1, 10.56], [3.59, 1.59, 10.74], [3.57, 6.16, 10.78], [1.16, -0.18, 10.84], [1.16, 2.41, 12.28], [5.97, 5.63, 12.29], [3.57, 3.93, 13.02], [3.57, 7.35, 13.09], [3.34, 1.41, 14.22], [6.02, 7.9, 14.34], [1.18, 3.3, 14.9], [3.57, 9.67, 14.79], [3.59, 7.22, 16.09], [3.59, 3.95, 16.19], [5.98, 8.92, 16.83], [5.93, 5.67, 16.81], [1.19, 3.29, 18.1], [3.58, 9.56, 18.09], [3.6, 1.82, 18.74], [3.6, 5.0, 18.68], [5.99, 8.87, 19.93], [5.98, 5.64, 20.02], [1.2, 1.15, 20.61], [3.59, 7.38, 20.61], [3.61, 1.72, 21.86], [3.61, 4.97, 21.91], [6.0, 6.7, 22.48], [1.2, 3.52, 22.58], [1.2, 1.07, 23.76], [3.6, 7.42, 23.86], [3.6, 2.79, 24.26], [6.0, 9.18, 24.33], [8.39, 2.82, 2.87], [8.4, 6.02, 2.93], [5.99, 0.88, 3.48], [5.99, 4.15, 3.56], [10.78, 6.58, 4.65], [8.38, 0.18, 4.72], [8.39, 7.82, 5.31], [8.38, 4.66, 5.29], [5.97, 0.71, 6.51], [5.98, 3.9, 6.72], [10.76, 8.36, 7.09], [8.38, 2.02, 7.26], [8.37, 7.65, 8.52], [8.36, 4.41, 8.48], [5.97, 2.51, 9.1], [10.78, 5.69, 9.22], [10.79, 8.1, 10.56], [8.33, 1.6, 10.73], [8.37, 6.18, 10.74], [5.96, -0.16, 10.73], [5.96, 2.22, 12.34], [10.76, 5.61, 12.29], [8.36, 3.94, 13.0], [8.37, 7.23, 13.09], [8.6, 1.43, 14.22], [10.72, 7.9, 14.35], [5.97, 3.27, 14.8], [8.37, 9.39, 15.4], [8.37, 6.92, 16.27], [8.35, 3.93, 16.19], [10.78, 8.92, 16.83], [10.81, 5.68, 16.82], [5.98, 3.25, 18.06], [8.38, 9.53, 18.19], [8.37, 1.82, 18.74], [8.39, 4.99, 18.69], [10.8, 8.87, 19.93], [10.8, 5.65, 20.01], [6.0, 1.12, 20.56], [8.39, 7.36, 20.65], [8.39, 1.72, 21.86], [8.4, 4.96, 21.93], [10.8, 6.71, 22.49], [5.99, 3.52, 22.57], [6.0, 1.07, 23.76], [8.4, 7.42, 23.86], [8.4, 2.79, 24.26], [10.8, 9.18, 24.33], [4.8, 8.24, 2.98], [2.39, 8.24, 2.98], [4.78, 2.43, 5.05], [2.38, 2.42, 5.06], [4.78, 6.13, 6.94], [2.37, 6.13, 6.94], [2.39, 0.34, 8.8], [4.75, 0.36, 8.7], [2.38, 3.93, 10.74], [4.77, 3.92, 10.77], [4.97, 9.48, 12.64], [4.76, 5.55, 14.55], [2.38, 5.58, 14.57], [2.39, 1.72, 16.56], [4.78, 1.68, 16.44], [2.4, 7.28, 18.37], [4.78, 7.28, 18.37], [2.4, 3.41, 20.34], [4.8, 3.4, 20.31], [4.8, 8.97, 22.15], [2.41, 8.97, 22.15], [4.79, 5.11, 24.16], [2.41, 5.11, 24.17], [9.6, 8.24, 2.98], [7.2, 8.24, 2.99], [9.58, 2.42, 5.06], [7.18, 2.43, 5.05], [9.58, 6.12, 6.94], [7.17, 6.12, 6.95], [7.18, 0.35, 8.7], [9.54, 0.34, 8.8], [7.16, 3.93, 10.76], [9.55, 3.93, 10.73], [8.37, 9.67, 13.12], [11.75, 9.46, 12.65], [9.59, 5.55, 14.56], [7.16, 5.54, 14.56], [7.18, 1.68, 16.45], [9.57, 1.72, 16.56], [7.18, 7.24, 18.43], [9.6, 7.25, 18.43], [7.19, 3.4, 20.32], [9.59, 3.4, 20.34], [9.6, 8.97, 22.16], [7.2, 8.97, 22.16], [9.59, 5.11, 24.17], [7.21, 5.11, 24.17]]}, "notes_on_the_results": {"doubts": ["For the Cu vacancy, at the boundary: at its highest point along [001] the two sides have sheared by 0.9 Å, which one defect couldn't do to a wide boundary, so that barrier may depend on the cell's width.", "For the Cu vacancy, at the boundary: the host can rebuild around it into a structure that is 0.45 eV lower in r²SCAN, at the relaxations' settings. That was set aside, so its forms here are only metastable, and a route through rebuilt ones might have a lower top."]}, "run_times": ["search for forms and paths on the learned potential PET-MAD (167 atoms): 12,390 s on 16 vCPUs (AMD EPYC).", "r²SCAN relaxations of forms, paths and saddles in the DFT code, 52 runs (95 to 167 atoms): 101 to 7,175 s each on 8 vCPUs (AMD EPYC, AMD EPYC 9755, Intel Xeon).", "search for forms and paths on the learned potential PET-MAD, 11 runs (95 to 167 atoms): 2 to 1,961 s each on 8 vCPUs (AMD EPYC).", "r²SCAN single point, with a search for lower electronic states, in the DFT code, 18 runs (167 atoms): 446 to 1,706 s each on 16 vCPUs (AMD EPYC, Intel Xeon).", "PBEsol stresses of the perfect crystal, for its lattice, in the DFT code (6 atoms): 51 s on 16 vCPUs (AMD EPYC).", "PBEsol single point, with a search for lower electronic states, in the DFT code, 5 runs (167 atoms): 222 to 398 s each on 16 vCPUs (AMD EPYC, Intel Xeon).", "RPBE stresses of the perfect crystal, for its lattice, in the DFT code (6 atoms): 49 s on 16 vCPUs (AMD EPYC).", "RPBE single point, with a search for lower electronic states, in the DFT code, 5 runs (167 atoms): 200 to 828 s each on 16 vCPUs (AMD EPYC, Intel Xeon).", "r²SCAN single point, with a search for lower electronic states, in the DFT code (168 atoms): 32 s on one H200.", "PBEsol single point, with a search for lower electronic states, in the DFT code (168 atoms): 24 s on one H200.", "RPBE single point, with a search for lower electronic states, in the DFT code (168 atoms): 20 s on one H200.", "r²SCAN single point, with a search for lower electronic states, in the DFT code, 8 runs (95 to 96 atoms): 247 to 474 s each on 8 vCPUs (AMD EPYC, Intel Xeon).", "PBEsol single point, with a search for lower electronic states, in the DFT code, 3 runs (95 to 96 atoms): 120 to 180 s each on 8 vCPUs (AMD EPYC).", "RPBE single point, with a search for lower electronic states, in the DFT code, 3 runs (95 to 96 atoms): 129 to 175 s each on 8 vCPUs (AMD EPYC)."]}